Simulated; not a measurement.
{"material": "R-3m Ge₄As₂Te₇(0001) on Cmcm BaPdS₂(110)", "family": "junctions of semiconductors and insulators", "design": {"substrate": "BaPdS2", "film": "Ge4As2Te7", "fit": 1}, "method": "One abrupt interface between two stoichiometric slabs in vacuum, at 0 K, with the film strained to the substrate. Indices are on the axes of each space group's standard setting. Each crystal was relaxed beforehand in r²SCAN+rVV10 in VASP. The learned potential PET-MAD ranked its faces and endings, and with D3 chose the arrangement, and but for magnetic metals and some other magnets set the film's thinning and inner displacements and each slab's far face, which DFT holds as they are. r²SCAN+rVV10 in our DFT code (PAW, 480 eV, dipole correction) relaxed up to 6 Å on each side of the interface, and the same atoms of each slab alone, for up to three pairs of endings. The values are those of the pair with the highest work of separation less the cost of its two cuts, which is the potential's less what the bare slabs gain in DFT. Band edges are those of the unstrained bulk crystals in HSE06, plus any spin–orbit shift, lined up by the atoms' potentials in each slab's middle, and followed to the interface along any field there. The spin–orbit shifts of Ge₄As₂Te₇ are HSE06's own, on that build. They're how far the whole zone's edges move, against the mean potential, when the coupling is turned on. The spin–orbit shifts of BaPdS₂ are from r²SCAN in VASP. A bare slab's levels follow its field only until a band edge reaches the Fermi level, but the dipole follows it all the way, as the joined cell's levels do.", "check_against_measurements": {"summary": "The valence offsets were compared with published measurements on 103 pairs, whatever face was measured, and the conduction offsets on 40, many of them derived from measured gaps. They were 0.91 and 0.93 eV off (root mean square). Half of the valence offsets were within 0.38 eV, but 19 missed by over 1 eV, and the worst by 3.9 eV. Sorted afterwards, those with a face that is said to be made neutral by a partly filled plane, or with a warning of a field, did no better than predicting no change, and those with a gap of over 6 eV were about 1.2 eV off. The work and the dipole are unchecked. About a fifth of the library was added after this comparison: most of its magnets, ordered alloys and semimetals, every crystal of over 24 atoms, and those with Pr, Nd or a noble gas.", "properties": {"valence offset": {"bar": "missed, with a mean error in a change of 0.92 eV, against a bar of 0.35 and 1.76 for predicting no change", "least_change_taken_as_resolved": "0.95 eV"}, "conduction offset": {"bar": "missed, with a mean error in a change of 0.70 eV, against a bar of 0.35 and 1.42 for predicting no change", "least_change_taken_as_resolved": "0.95 eV"}}}, "known_limit": "Our DFT code often warns that a k-mesh, which is shifted off Γ, lacks the crystal's symmetry. For 107 bulk crystals with that warning, the HSE06 gaps were within 0.1 eV of VASP's. Its effect on the slabs is untested.", "warnings": ["Nothing tests how far the two crystals would react in time, or whether this interface could be grown. Other faces, endings or oxygen contents can give very different values."], "caution": "Some of these results are doubtful; see the notes after them.", "substrate": {"formula": "BaPdS2", "space_group": "Cmcm", "lattice_lengths_A": [6.777, 10.667, 5.605], "face": "(110)", "cells_in_the_ending": 1, "outer_planes_before_relaxing": "BaS, S at 1.2 Å, Pd₂ at 2.0 Å, S at 2.8 Å", "on_the_relaxed_bare_face": "each element's outermost atom lies at a depth of 0.0 Å for S, 0.2 Å for Ba and 1.9 Å for Pd", "hse06_gap_eV": 1.2, "r2scan_rvv10_gap_without_spin_orbit_coupling_eV": 0.33, "spin_orbit_coupling_included": true, "bare_ionisation_energy_eV": 4.14, "bare_electron_affinity_eV": 2.94}, "film": {"formula": "Ge4As2Te7", "space_group": "R-3m", "lattice_lengths_A": [4.142, 4.142, 70.963], "face": "(0001)", "cells_in_the_ending": 1, "outer_planes_before_relaxing": "Te, As at 1.5 Å", "on_the_relaxed_bare_face": "each element's outermost atom lies at a depth of 0.0 Å for Te, 1.5 Å for As and 5.0 Å for Ge", "note": "The lattice lengths are the unstrained crystal's, and the bare levels the strained film's.", "hse06_gap_eV": 0.12, "r2scan_rvv10_gap_without_spin_orbit_coupling_eV": 0.11, "spin_orbit_coupling_included": true, "bare_ionisation_energy_eV": null, "bare_electron_affinity_eV": null}, "fit": "9 cells of Ge₄As₂Te₇(0001) on 4 of BaPdS₂(110), with [11-20] along [1-10], in 141.7 Å² and 245 atoms; the film is strained by +4.2% and +1.7% in the plane and −2.3% along its normal", "values": {"valence_offset_eV": 0.51, "conduction_offset_eV": -0.57, "work_of_separation_J_per_m2": 0.35, "shortest_distance_across_A": 3.4, "interface_dipole_eV": 1.02, "alignment": "straddling (type I), with the lower conduction edge in Ge₄As₂Te₇ and the higher valence edge in Ge₄As₂Te₇"}, "standard_errors": {"valence_offset_eV": 0.2, "conduction_offset_eV": 0.2, "interface_dipole_eV": 0.2}, "definitions": {"valence_offset_eV": "The film's valence edge less the substrate's.", "conduction_offset_eV": "The film's conduction edge less the substrate's.", "work_of_separation_J_per_m2": "The energy to part the interface into two relaxed slabs, with the film still strained.", "shortest_distance_across_A": "The shortest distance between an atom of the substrate and one of the film.", "interface_dipole_eV": "How far joining raises the film's levels against the substrate's, from where a common vacuum level puts them.", "standard_errors": "Rough allowances for tied endings, a field in a slab, charge in r²SCAN's bands or a semimetal's gap on the k-mesh. They aren't statistical, and leave out the method's own error."}, "search": ["the learned potential PET-MAD, with D3's dispersion, relaxed 32 placings, and has a work of separation of 0.38 J/m² for this one", "BaPdS₂ ends, before relaxing and in one cell of its face, in BaS, S at 1.2 Å, Pd₂ at 2.0 Å, S at 2.8 Å", "Ge₄As₂Te₇ ends, before relaxing and in one cell of its face, in Te, As at 1.5 Å"], "other_endings": [], "bonding": "shortest distance across 3.40 Å (Te–S, the film's atom first); contacts within 1.17 times their covalent radii and 0.7 Å of both atoms' shortest: Te–Ba 4.9 per nm² at 3.47–3.94 Å", "structure": {"cell_A": [[0.0, 12.637, 0.0], [-11.21, -6.319, 0.0], [0.0, 0.0, 57.6]], "symbols": "Ba S S Pd Pd S S Ba Ba S S Pd Pd S S Ba Ba S S Pd Pd S S Ba Ba S S Pd Pd S S Ba Ba S S Pd Pd S S Ba Ba S S Pd Pd S S Ba Ba S S Pd Pd S S Ba Ba S S Pd Pd S S Ba Ba S S Pd Pd S S Ba Ba S S Pd Pd S S Ba Ba S S Pd Pd S S Ba Ba S S Pd Pd S S Ba Ba S S Pd Pd S S Ba Ba S S Pd Pd S S Ba Ba S S Pd Pd S S Ba Ba S S Pd Pd S S Ba Te As Te Ge Te Ge Te Ge Te Ge Te As Te Te As Te Ge Te Ge Te Ge Te Ge Te As Te Te As Te Ge Te Ge Te Ge Te Ge Te As Te Te As Te Ge Te Ge Te Ge Te Ge Te As Te Te As Te Ge Te Ge Te Ge Te Ge Te As Te Te As Te Ge Te Ge Te Ge Te Ge Te As Te Te As Te Ge Te Ge Te Ge Te Ge Te As Te Te As Te Ge Te Ge Te Ge Te Ge Te As Te Te As Te Ge Te Ge Te Ge Te Ge Te As Te", "substrate_atoms": 128, "positions_from_the_learned_potential_A": [[-1.4, 1.13, 6.87], [-1.4, 4.35, 6.66], [-4.2, 6.27, 7.69], [-2.81, 4.51, 8.54], [-5.59, 4.5, 8.53], [-1.4, 2.8, 9.4], [-4.2, 4.59, 10.48], [-4.2, 1.38, 10.59], [-1.4, 4.12, 12.29], [-1.4, 0.94, 12.38], [-4.2, 2.68, 13.48], [-2.8, 0.95, 14.29], [-5.6, 0.95, 14.29], [-1.4, 5.54, 15.1], [-4.2, 0.96, 16.2], [-4.2, 4.1, 16.29], [-1.4, 0.49, 18.01], [-1.4, 3.63, 18.1], [-4.2, 5.36, 19.21], [-2.8, 3.63, 20.01], [-5.6, 3.63, 20.01], [-1.4, 1.9, 20.82], [-4.2, 3.64, 21.92], [-4.2, 0.46, 22.01], [-1.4, 3.17, 23.75], [-1.38, 6.29, 23.72], [-4.2, 1.8, 24.93], [-2.78, 0.06, 25.7], [-5.6, 0.06, 25.77], [-1.41, 4.64, 26.57], [-4.13, 0.18, 27.58], [-4.18, 3.42, 27.62], [-1.4, 7.45, 6.87], [-1.4, 10.67, 6.66], [-4.2, -0.05, 7.69], [-2.81, 10.83, 8.54], [-5.59, -1.82, 8.53], [-1.4, 9.11, 9.4], [-4.2, -1.73, 10.48], [-4.2, 7.7, 10.59], [-1.4, 10.44, 12.29], [-1.4, 7.26, 12.38], [-4.2, 9.0, 13.48], [-2.8, 7.27, 14.29], [-5.6, 7.27, 14.29], [-1.4, -0.78, 15.1], [-4.2, 7.27, 16.2], [-4.2, -2.22, 16.29], [-1.4, 6.81, 18.01], [-1.4, 9.95, 18.1], [-4.2, -0.95, 19.21], [-2.8, 9.95, 20.01], [-5.6, -2.68, 20.01], [-1.4, 8.22, 20.82], [-4.2, 9.96, 21.92], [-4.2, 6.78, 22.01], [-1.39, 9.5, 23.71], [-1.38, -0.02, 23.74], [-4.21, 8.09, 24.85], [-2.78, 6.38, 25.68], [-5.6, 6.37, 25.74], [-1.4, 10.94, 26.55], [-4.14, 6.53, 27.55], [-4.16, 9.74, 27.43], [-7.0, 7.45, 6.87], [-7.01, -1.97, 6.66], [-9.81, -0.05, 7.69], [-8.41, -1.81, 8.54], [-11.2, -1.82, 8.53], [-7.0, -3.52, 9.4], [-9.81, -1.73, 10.48], [-9.81, -4.93, 10.59], [-7.01, -2.2, 12.29], [-7.01, 7.26, 12.38], [-9.81, -3.64, 13.48], [-8.41, 7.27, 14.29], [0.0, 0.95, 14.29], [-7.01, -0.78, 15.1], [-9.81, -5.36, 16.2], [-9.81, -2.22, 16.29], [-7.01, 6.81, 18.01], [-7.01, -2.69, 18.1], [-9.81, -0.95, 19.21], [-8.41, -2.68, 20.01], [0.0, 3.63, 20.01], [-7.01, 8.22, 20.82], [-9.81, -2.68, 21.92], [-9.81, 6.78, 22.01], [-7.04, -3.14, 23.77], [-6.99, -0.03, 23.81], [-9.8, -4.51, 24.95], [-8.41, 6.38, 25.79], [-0.0, 0.05, 25.72], [-7.0, -1.68, 26.64], [-9.87, 6.49, 27.61], [-9.83, -2.92, 27.66], [-7.0, 1.13, 6.87], [-7.01, 4.35, 6.66], [-9.81, 6.27, 7.69], [-8.41, 4.51, 8.54], [-11.2, 4.5, 8.53], [-7.0, 2.8, 9.4], [-9.81, 4.59, 10.48], [-9.81, 1.38, 10.59], [-7.01, 4.12, 12.29], [-7.01, 0.94, 12.38], [-9.81, 2.68, 13.48], [-8.41, 0.95, 14.29], [0.0, 7.27, 14.29], [-7.01, 5.54, 15.1], [-9.81, 0.96, 16.2], [-9.81, 4.1, 16.29], [-7.01, 0.49, 18.01], [-7.01, 3.63, 18.1], [-9.81, 5.36, 19.21], [-8.41, 3.63, 20.01], [0.0, 9.95, 20.01], [-7.01, 1.9, 20.82], [-9.81, 3.64, 21.92], [-9.81, 0.46, 22.01], [-7.0, 3.17, 23.77], [-7.03, 6.29, 23.81], [-9.79, 1.77, 24.89], [-8.4, 0.05, 25.76], [-0.0, 6.37, 25.7], [-6.99, 4.65, 26.65], [-9.86, 0.19, 27.58], [-9.87, 3.39, 27.5], [-1.4, -0.74, 50.94], [-4.19, 7.69, 49.45], [-2.58, 9.8, 47.59], [-5.27, -2.83, 45.98], [-3.77, 7.7, 44.19], [-2.77, 9.81, 42.54], [-4.99, 9.8, 40.78], [-4.01, 7.7, 39.07], [-2.5, 9.8, 37.38], [-1.52, 7.7, 35.64], [-3.71, 7.67, 33.94], [-2.63, 9.79, 32.1], [-5.04, 5.51, 30.71], [-1.4, 7.69, 50.94], [-4.19, 3.47, 49.45], [-2.58, 5.59, 47.59], [-5.27, 5.59, 45.98], [-3.77, 3.48, 44.19], [-2.77, 5.59, 42.54], [-4.99, 5.58, 40.78], [-4.01, 3.49, 39.07], [-2.5, 5.58, 37.38], [-1.52, 3.49, 35.64], [-3.72, 3.49, 33.94], [-2.78, 5.58, 32.19], [-5.01, 1.43, 30.72], [-1.4, 3.48, 50.94], [-4.19, -0.74, 49.45], [-2.58, 1.37, 47.59], [-5.27, 1.38, 45.98], [-3.77, -0.73, 44.19], [-2.77, 1.38, 42.54], [-4.99, 1.37, 40.78], [-4.01, -0.73, 39.07], [-2.5, 1.37, 37.38], [-1.52, -0.72, 35.64], [-3.71, -0.71, 33.95], [-2.69, 1.32, 32.13], [-5.0, 9.78, 30.78], [-8.87, 3.48, 50.94], [-0.46, 5.58, 49.45], [-10.05, 1.37, 47.59], [-1.53, 7.7, 45.98], [-0.03, 5.59, 44.19], [-10.24, 1.38, 42.54], [-1.25, 7.69, 40.78], [-0.27, 5.59, 39.07], [-9.98, 1.37, 37.38], [-8.99, -0.72, 35.64], [-11.21, -0.74, 33.95], [-10.18, 1.41, 32.14], [-1.16, 3.44, 30.6], [-8.87, -0.74, 50.94], [-0.46, 1.37, 49.45], [-10.05, -2.84, 47.59], [-1.53, 3.49, 45.98], [-0.03, 1.38, 44.19], [-10.24, -2.83, 42.54], [-1.25, 3.48, 40.78], [-0.27, 1.38, 39.07], [-9.98, -2.84, 37.38], [-8.99, -4.94, 35.64], [-0.01, 1.38, 33.95], [-10.18, -2.82, 32.14], [-1.25, 11.91, 30.6], [-8.87, -4.95, 50.94], [-0.46, 9.79, 49.45], [-10.05, 5.59, 47.59], [-1.53, -0.73, 45.98], [-0.03, 9.8, 44.19], [-10.24, 5.59, 42.54], [-1.25, 11.9, 40.78], [-0.27, 9.8, 39.07], [-9.98, 5.58, 37.38], [-8.99, 3.49, 35.64], [-0.01, 9.8, 33.95], [-10.25, 5.6, 32.19], [-1.2, 7.77, 30.58], [-5.13, 1.37, 50.94], [-7.93, -2.84, 49.45], [-6.32, -0.73, 47.59], [-9.0, -0.73, 45.98], [-7.5, -2.84, 44.19], [-6.51, -0.73, 42.54], [-8.72, -0.73, 40.78], [-7.74, -2.83, 39.07], [-6.24, -0.73, 37.38], [-5.26, -2.83, 35.64], [-7.5, -2.84, 33.98], [-6.53, -0.75, 32.26], [-8.68, 7.68, 30.67], [-5.13, -2.84, 50.94], [-7.93, 5.58, 49.45], [-6.32, 7.69, 47.59], [-9.0, -4.94, 45.98], [-7.5, 5.59, 44.19], [-6.51, 7.7, 42.54], [-8.72, 7.69, 40.78], [-7.74, 5.59, 39.07], [-6.24, 7.69, 37.38], [-5.26, 5.59, 35.64], [-7.5, 5.61, 34.0], [-6.52, 7.7, 32.24], [-8.66, 3.47, 30.77], [-5.13, 5.58, 50.94], [-7.93, 1.37, 49.45], [-6.32, 3.48, 47.59], [-9.0, 3.49, 45.98], [-7.5, 1.38, 44.19], [-6.51, 3.49, 42.54], [-8.72, 3.48, 40.78], [-7.74, 1.38, 39.07], [-6.24, 3.48, 37.38], [-5.26, 1.38, 35.64], [-7.5, 1.34, 34.01], [-6.35, 3.47, 32.2], [-8.68, -0.74, 30.66]], "relaxed_positions_A": [[-1.4, 1.13, 6.87], [-1.4, 4.35, 6.66], [-4.2, 6.27, 7.69], [-2.81, 4.51, 8.54], [-5.59, 4.5, 8.53], [-1.4, 2.8, 9.4], [-4.2, 4.59, 10.48], [-4.2, 1.38, 10.59], [-1.4, 4.12, 12.29], [-1.4, 0.94, 12.38], [-4.2, 2.68, 13.48], [-2.8, 0.95, 14.29], [-5.6, 0.95, 14.29], [-1.4, 5.54, 15.1], [-4.2, 0.96, 16.2], [-4.2, 4.1, 16.29], [-1.4, 0.49, 18.01], [-1.4, 3.63, 18.1], [-4.2, 5.36, 19.21], [-2.8, 3.63, 20.01], [-5.6, 3.63, 20.01], [-1.4, 1.9, 20.82], [-4.2, 3.64, 21.92], [-4.2, 0.46, 22.01], [-1.39, 3.17, 23.75], [-1.38, 6.29, 23.74], [-4.21, 1.78, 24.93], [-2.78, 0.04, 25.71], [-5.6, 0.05, 25.79], [-1.41, 4.63, 26.57], [-4.13, 0.16, 27.6], [-4.17, 3.41, 27.57], [-1.4, 7.45, 6.87], [-1.4, 10.67, 6.66], [-4.2, -0.05, 7.69], [-2.81, 10.83, 8.54], [-5.59, -1.82, 8.53], [-1.4, 9.11, 9.4], [-4.2, -1.73, 10.48], [-4.2, 7.7, 10.59], [-1.4, 10.44, 12.29], [-1.4, 7.26, 12.38], [-4.2, 9.0, 13.48], [-2.8, 7.27, 14.29], [-5.6, 7.27, 14.29], [-1.4, -0.78, 15.1], [-4.2, 7.27, 16.2], [-4.2, -2.22, 16.29], [-1.4, 6.81, 18.01], [-1.4, 9.95, 18.1], [-4.2, -0.95, 19.21], [-2.8, 9.95, 20.01], [-5.6, -2.68, 20.01], [-1.4, 8.22, 20.82], [-4.2, 9.96, 21.92], [-4.2, 6.78, 22.01], [-1.39, 9.49, 23.71], [-1.38, -0.02, 23.76], [-4.22, 8.06, 24.84], [-2.79, 6.36, 25.68], [-5.61, 6.36, 25.76], [-1.4, 10.93, 26.56], [-4.13, 6.51, 27.56], [-4.16, 9.72, 27.4], [-7.0, 7.45, 6.87], [-7.01, -1.97, 6.66], [-9.81, -0.05, 7.69], [-8.41, -1.81, 8.54], [-11.2, -1.82, 8.53], [-7.0, -3.52, 9.4], [-9.81, -1.73, 10.48], [-9.81, -4.93, 10.59], [-7.01, -2.2, 12.29], [-7.01, 7.26, 12.38], [-9.81, -3.64, 13.48], [-8.41, 7.27, 14.29], [0.0, 0.95, 14.29], [-7.01, -0.78, 15.1], [-9.81, -5.36, 16.2], [-9.81, -2.22, 16.29], [-7.01, 6.81, 18.01], [-7.01, -2.69, 18.1], [-9.81, -0.95, 19.21], [-8.41, -2.68, 20.01], [0.0, 3.63, 20.01], [-7.01, 8.22, 20.82], [-9.81, -2.68, 21.92], [-9.81, 6.78, 22.01], [-7.03, -3.15, 23.77], [-7.0, -0.02, 23.84], [-9.8, -4.54, 24.95], [-8.41, 6.37, 25.81], [-0.01, 0.04, 25.73], [-7.0, -1.68, 26.66], [-9.87, 6.47, 27.63], [-9.83, -2.94, 27.6], [-7.0, 1.13, 6.87], [-7.01, 4.35, 6.66], [-9.81, 6.27, 7.69], [-8.41, 4.51, 8.54], [-11.2, 4.5, 8.53], [-7.0, 2.8, 9.4], [-9.81, 4.59, 10.48], [-9.81, 1.38, 10.59], [-7.01, 4.12, 12.29], [-7.01, 0.94, 12.38], [-9.81, 2.68, 13.48], [-8.41, 0.95, 14.29], [0.0, 7.27, 14.29], [-7.01, 5.54, 15.1], [-9.81, 0.96, 16.2], [-9.81, 4.1, 16.29], [-7.01, 0.49, 18.01], [-7.01, 3.63, 18.1], [-9.81, 5.36, 19.21], [-8.41, 3.63, 20.01], [0.0, 9.95, 20.01], [-7.01, 1.9, 20.82], [-9.81, 3.64, 21.92], [-9.81, 0.46, 22.01], [-7.0, 3.17, 23.78], [-7.04, 6.29, 23.84], [-9.79, 1.75, 24.89], [-8.4, 0.03, 25.78], [-0.01, 6.35, 25.72], [-7.0, 4.64, 26.67], [-9.87, 0.17, 27.6], [-9.88, 3.37, 27.48], [-1.39, -0.75, 50.97], [-4.19, 7.68, 49.48], [-2.57, 9.79, 47.62], [-5.26, -2.84, 46.01], [-3.76, 7.69, 44.22], [-2.76, 9.8, 42.57], [-4.98, 9.79, 40.81], [-4.0, 7.69, 39.1], [-2.49, 9.79, 37.41], [-1.51, 7.69, 35.67], [-3.7, 7.67, 33.96], [-2.64, 9.78, 32.06], [-5.05, 5.51, 30.71], [-1.39, 7.68, 50.97], [-4.19, 3.47, 49.48], [-2.57, 5.58, 47.62], [-5.26, 5.58, 46.01], [-3.76, 3.48, 44.22], [-2.76, 5.59, 42.57], [-4.98, 5.58, 40.81], [-4.0, 3.48, 39.1], [-2.49, 5.58, 37.41], [-1.51, 3.48, 35.67], [-3.71, 3.5, 33.97], [-2.87, 5.54, 32.25], [-4.99, 1.45, 30.69], [-1.39, 3.47, 50.97], [-4.19, -0.75, 49.48], [-2.57, 1.37, 47.62], [-5.26, 1.37, 46.01], [-3.76, -0.74, 44.22], [-2.76, 1.37, 42.57], [-4.98, 1.36, 40.81], [-4.0, -0.73, 39.1], [-2.49, 1.36, 37.41], [-1.51, -0.73, 35.67], [-3.69, -0.7, 33.97], [-2.71, 1.32, 32.12], [-4.97, 9.78, 30.78], [-8.86, 3.47, 50.97], [-0.45, 5.57, 49.48], [-10.04, 1.37, 47.62], [-1.52, 7.69, 46.01], [-0.02, 5.58, 44.22], [-10.23, 1.37, 42.57], [-1.24, 7.68, 40.81], [-0.26, 5.58, 39.1], [-9.97, 1.36, 37.41], [-8.98, -0.73, 35.67], [-11.19, -0.74, 33.96], [-10.21, 1.43, 32.12], [-1.14, 3.44, 30.59], [-8.86, -0.75, 50.97], [-0.45, 1.36, 49.48], [-10.04, -2.85, 47.62], [-1.52, 3.48, 46.01], [-0.02, 1.37, 44.22], [-10.23, -2.84, 42.57], [-1.24, 3.47, 40.81], [-0.26, 1.37, 39.1], [-9.97, -2.85, 37.41], [-8.98, -4.95, 35.67], [0.01, 1.37, 33.96], [-10.18, -2.81, 32.11], [-1.27, 11.93, 30.6], [-8.86, -4.96, 50.97], [-0.45, 9.79, 49.48], [-10.04, 5.58, 47.62], [-1.52, -0.73, 46.01], [-0.02, 9.79, 44.22], [-10.23, 5.59, 42.57], [-1.24, 11.9, 40.81], [-0.26, 9.8, 39.1], [-9.97, 5.58, 37.41], [-8.98, 3.48, 35.67], [0.02, 9.81, 33.96], [-10.32, 5.63, 32.22], [-1.16, 7.82, 30.54], [-5.12, 1.36, 50.97], [-7.92, -2.85, 49.48], [-6.31, -0.74, 47.62], [-8.99, -0.73, 46.01], [-7.49, -2.84, 44.22], [-6.5, -0.73, 42.57], [-8.71, -0.74, 40.81], [-7.73, -2.84, 39.1], [-6.23, -0.74, 37.41], [-5.25, -2.84, 35.67], [-7.48, -2.84, 34.0], [-6.58, -0.77, 32.31], [-8.66, 7.69, 30.66], [-5.12, -2.85, 50.97], [-7.92, 5.57, 49.48], [-6.31, 7.69, 47.62], [-8.99, -4.95, 46.01], [-7.49, 5.58, 44.22], [-6.5, 7.69, 42.57], [-8.71, 7.68, 40.81], [-7.73, 5.58, 39.1], [-6.23, 7.68, 37.41], [-5.25, 5.59, 35.67], [-7.48, 5.62, 34.03], [-6.55, 7.68, 32.26], [-8.62, 3.45, 30.76], [-5.12, 5.57, 50.97], [-7.92, 1.36, 49.48], [-6.31, 3.47, 47.62], [-8.99, 3.48, 46.01], [-7.49, 1.37, 44.22], [-6.5, 3.48, 42.57], [-8.71, 3.47, 40.81], [-7.73, 1.37, 39.1], [-6.23, 3.47, 37.41], [-5.25, 1.37, 35.67], [-7.48, 1.33, 34.03], [-6.34, 3.45, 32.17], [-8.67, -0.73, 30.66]], "largest_force_eV_per_A": 0.059}, "notes_on_the_results": {"warnings": ["Spin–orbit coupling may close or invert Ge₄As₂Te₇'s gap, so its edges may be out by a few tenths of an eV.", "In r²SCAN's narrower gaps the two crystals' bands overlap, so charge that passes between them may make the offsets too small.", "The comparison with measurements had no search of the whole zone, and took every spin–orbit shift from r²SCAN, so it doesn't test how the edges of Ge₄As₂Te₇ are found here."], "why_null": "Values of bare_ionisation_energy_eV and bare_electron_affinity_eV that aren't known to be sound are left out."}, "run_times": ["structure search with the learned potential PET-MAD and D3 (245 atoms): 226 s on 16 vCPUs (Intel Xeon).", "r²SCAN+rVV10 potentials and edges of a bulk crystal in our DFT code, 2 runs (8 to 13 atoms): 8 to 9 s each on 16 vCPUs (AMD EPYC, Intel Xeon).", "HSE06 band edges of a bulk crystal in our DFT code, 2 runs (8 to 13 atoms): 12 to 43 s each on 16 vCPUs (AMD EPYC).", "r²SCAN+rVV10 relaxation of a slab in our DFT code, 3 runs (117 to 245 atoms): 262 to 838 s each on 16 vCPUs (AMD EPYC, Intel Xeon).", "r²SCAN+rVV10 single point of a slab in our DFT code, 3 runs (117 to 245 atoms): 68 to 430 s each on 16 vCPUs (AMD EPYC).", "HSE06 band edges of BaPdS₂, at listed points and over the zone, in our DFT code (8 atoms): 16 s on 16 vCPUs (AMD EPYC).", "HSE06 band edges of Ge₄As₂Te₇, at listed points and over the zone, in our DFT code (13 atoms): 103 s on 16 vCPUs (AMD EPYC).", "HSE06 band edges of Ge₄As₂Te₇ over the zone, without and with spin–orbit coupling, each started from r²SCAN, in our DFT code (13 atoms): 436 s on 16 vCPUs (Intel Xeon)."]}